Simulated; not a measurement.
{"property": "nucleation of a metal on a surface: a small cluster, flat against heaped", "metal": "Au", "atoms": 6, "substrate": "bare wurtzite ZnO(10-10)", "series": ["Au clusters on bare wurtzite ZnO(10-10), by the number of atoms", "Clusters of 6 atoms on bare wurtzite ZnO(10-10), by the metal", "Clusters of 6 Au atoms, by the substrate"], "slab": "The slab was cut from the bulk crystal, with 4 bilayers, of which the lowest 2 are held. Its back is bare and relaxed. Its cell has 128 atoms.", "method": "Plane-wave PAW DFT, with a dipole correction, a 2×2 k-mesh shifted off Γ and 0.03 eV of Gaussian smearing, from which the energies are extrapolated to none. r²SCAN+rVV10 (cutoff 570 eV) chose the structures. PBEsol (510 eV) and rev-vdW-DF2 (510 eV) relaxed those again wherever they give a value, with no wider search. All are on r²SCAN+rVV10's lattice. HSE06+D3(BJ) (510 eV) gives single points on r²SCAN+rVV10's structures. In the DFT code each final energy had a search for lower electronic states with collinear spins, which doesn't try every magnetic order. There is no spin–orbit, zero-point or thermal term, and no vibrations were calculated. The free atom is in each method's lowest state, which needn't be the real atom's.", "search": "The learned potentials PET-MAD-S v1.6.0 and PET-OMat-S v1.0.0 (with D3) and a third one relaxed 490 random, grown and altered starts, and any that split or came within 4.3 Å of its periodic image was dropped. r²SCAN+rVV10 at 450 eV on a 1×1 k-mesh shifted off Γ began to relax 21 of their low structures, and went on with 8, of which 4 had the full settings. A potential also chose some of the relaxations' steps, but every structure here ends on DFT's own forces (at most 0.06 eV/Å, or 0.08 in the other relaxed methods).", "definitions": "A cluster is heaped if an atom sits on top of others, or stands over 1.2 Å above one and clearly further from the slab, so an upright one counts. Any other is called flat, and can be tilted, puckered or even three-dimensional. Either may be a saddle. One under which a bond of the slab has parted counts apart, as reacted. Reactions, alloying and defects weren't searched for. But for their difference, the energies are of the lower of flat and heaped, and a positive binding is a gain.", "known_errors": "This method missed our own marks against measurements. In r²SCAN+rVV10, dimers' binding on metals had a median error of 47% (0.09 eV; always guessing the measured median gives 34%), too strong in 6 of 14, with the right sign in 10 of 11 changes over 0.1 eV. Lone atoms' binding, nearly all on metals, had a median error of 26% (0.53 eV; always guessing the measured median gives 15%), too strong in 21 of 26, with the right sign in 48 of 62 changes over 0.1 eV. Whether the flat cluster of six is the lower gave the observed wetting in 50 of 59 pairs, and wrongly said 'wets' in 9 and 'does not wet' in 0, while guessing that metals alone are wetted gets 50. No nitride, silica or passivated face was among these. A search of twice the effort from another seed, on 25 random pairs of this sort, ended over 0.1 eV lower for 8 of 129 structures and as much higher for 1 (by at most 1.2 eV, or 11% of that one's binding against free atoms). It found 6 forms that the first hadn't, and missed 3. With a denser mesh (and a metal one layer thicker) or a wider sheet, the binding per atom of 12 clusters of four against free atoms moved by at most 0.09 eV (2%). Heaped less flat moved by at most 0.11 eV (10% of its mean size), but for one case whose new search missed the lowest heap, by 2.0 eV.", "doubts": ["Some of these results are doubtful; see the notes after them."], "energies_eV": {"heaped less flat, for the whole cluster (positive if flat is lower)": {"r²SCAN+rVV10": -0.1, "PBEsol": -0.28, "rev-vdW-DF2": -0.12, "HSE06+D3(BJ)": -0.2}, "binding per atom, against lone adatoms": {"r²SCAN+rVV10": 1.11, "PBEsol": 1.25, "rev-vdW-DF2": 1.07, "HSE06+D3(BJ)": 1.15}, "binding of the last atom, against a lone adatom": {"r²SCAN+rVV10": 1.75, "PBEsol": 1.89, "rev-vdW-DF2": 1.71}, "energy per atom over the bulk metal": {"r²SCAN+rVV10": 0.94, "PBEsol": 0.96, "rev-vdW-DF2": 0.82}, "binding per atom, against free atoms": {"r²SCAN+rVV10": 2.87, "PBEsol": 2.78, "rev-vdW-DF2": 2.55, "HSE06+D3(BJ)": 2.56}, "binding against two clusters, of 4 and 2 atoms": {"r²SCAN+rVV10": 0.77, "PBEsol": 0.9, "rev-vdW-DF2": 0.71, "HSE06+D3(BJ)": 0.88}, "binding against two clusters, of 3 and 3 atoms": {"r²SCAN+rVV10": 2.09, "PBEsol": 2.47, "rev-vdW-DF2": 2.02}}, "agreement_on_the_sign": {"heaped less flat, for the whole cluster (positive if flat is lower)": "all 4 methods agree", "binding per atom, against lone adatoms": "all 4 methods agree"}, "structures_in_r²SCAN+rVV10": {"surface_cell_ang": [[12.9, 0.0], [0.0, 10.39]], "flat": {"shape": "three-dimensional", "raised_atoms": 0, "distances_between_neighbours_ang": [2.53, 2.56, 2.58, 2.65, 2.8, 2.82], "each_atom's_nearest_in_the_slab_ang": ["Zn 2.57", "Zn 2.63, O 2.84", "O 2.27", "O 2.16", "O 2.14", "Zn 2.68, Zn 2.70"], "heights_over_the_clean_slab's_highest_atom_but_H_ang": [2.3, 2.21, 1.61, 1.54, 1.56, 2.12], "largest_move_of_a_slab_atom_but_H_ang": 0.44, "bader_charge_e": -0.11, "atoms'_Hirshfeld_moments_muB": [0.0, 0.0, 0.0, 0.0, 0.0, 0.0], "moment_of_the_cell_muB": 0.0, "highest_filled_and_lowest_empty_level_on_the_mesh_from_the_vacuum_eV": [-5.82, -4.15], "binding_within_the_cluster_lifted_off_and_frozen_eV": 10.2, "binding_of_that_frozen_cluster_to_the_slab_eV": 6.95, "distance_to_its_periodic_image_ang": 5.1, "atoms_from_its_middle_ang": ["Au 0.25 1.67 0.42", "Au 2.33 3.30 0.32", "Au -1.94 0.60 -0.28", "Au -2.22 -4.36 -0.35", "Au 2.84 0.85 -0.33", "Au -1.26 -2.06 0.23"], "nearest_slab_atoms_ang": ["O 3.49 -0.55 -1.81", "O -2.91 -5.84 -1.76", "O -2.97 -0.51 -1.97", "Zn -2.86 -2.43 -1.92", "Zn 0.30 2.72 -1.93", "Zn 3.46 2.80 -2.01", "Zn 0.16 -2.48 -2.01", "Zn -1.29 0.08 -2.87", "Zn -2.83 2.63 -1.90", "Zn -1.29 -5.16 -2.81", "Zn 1.85 0.11 -2.84", "O 3.50 4.70 -1.86", "O -1.36 -3.19 -2.99", "O 1.89 2.07 -2.93", "O -1.29 2.06 -2.91", "O 0.29 -0.61 -2.05", "O 0.27 -5.78 -1.91", "Zn -4.51 -5.12 -2.66", "Zn 5.13 0.12 -2.70"]}, "heaped": {"shape": "planar", "raised_atoms": 1, "distances_between_neighbours_ang": [2.6, 2.6, 2.6, 2.6, 2.73, 2.73, 2.73, 2.73, 2.93], "each_atom's_nearest_in_the_slab_ang": ["O 2.25, Zn 2.56", "Zn 2.89, Zn 2.97", "O 2.25, Zn 2.56", "Zn 2.89, Zn 2.96", "O 3.16", "O 2.31, Zn 2.65"], "heights_over_the_clean_slab's_highest_atom_but_H_ang": [1.66, 2.44, 1.66, 2.43, 2.99, 1.73], "largest_move_of_a_slab_atom_but_H_ang": 0.36, "bader_charge_e": -0.06, "atoms'_Hirshfeld_moments_muB": [0.0, 0.0, 0.0, 0.0, 0.0, 0.0], "moment_of_the_cell_muB": 0.0, "highest_filled_and_lowest_empty_level_on_the_mesh_from_the_vacuum_eV": [-5.75, -4.31], "binding_within_the_cluster_lifted_off_and_frozen_eV": 12.72, "binding_of_that_frozen_cluster_to_the_slab_eV": 4.53, "distance_to_its_periodic_image_ang": 6.2, "atoms_from_its_middle_ang": ["Au -2.73 -1.40 -0.49", "Au -1.47 0.73 0.28", "Au 2.73 -1.40 -0.49", "Au 1.47 0.73 0.28", "Au 0.00 2.81 0.84", "Au 0.00 -1.46 -0.42"], "nearest_slab_atoms_ang": ["O 3.23 -2.88 -2.11", "O -3.24 -2.88 -2.11", "O 0.00 -2.93 -2.20", "Zn 3.14 0.50 -2.15", "Zn -3.14 0.50 -2.15", "Zn 0.00 0.50 -2.20", "Zn -1.62 -2.19 -3.05", "Zn 1.61 -2.19 -3.05", "O -1.58 -0.24 -3.16", "O 1.58 -0.24 -3.16", "O 0.00 2.38 -2.29", "Zn 4.86 -2.18 -2.98", "Zn -4.86 -2.18 -2.98"]}}, "states_in_HSE06+D3(BJ)": {"flat": {"moment_of_the_cell_muB": 0.0, "highest_filled_and_lowest_empty_level_on_the_mesh_from_the_vacuum_eV": [-5.93, -3.65]}, "heaped": {"moment_of_the_cell_muB": 0.0, "highest_filled_and_lowest_empty_level_on_the_mesh_from_the_vacuum_eV": [-5.93, -3.88]}, "clean slab": {"band_edges_from_the_vacuum_on_a_2x2_mesh_through_Gamma_eV": [-6.7, -4.17]}, "D3's_part_of_heaped_less_flat_which_can_jump_with_coordination_eV": 0.12}, "lone_adatom": {"binding_against_the_free_atom_eV": {"r²SCAN+rVV10": 1.76, "PBEsol": 1.53, "rev-vdW-DF2": 1.47, "HSE06+D3(BJ)": 1.41}, "in_r²SCAN+rVV10": {"each_atom's_nearest_in_the_slab_ang": ["O 2.19"], "heights_over_the_clean_slab's_highest_atom_but_H_ang": [1.65], "largest_move_of_a_slab_atom_but_H_ang": 0.37, "bader_charge_e": -0.04, "atoms'_Hirshfeld_moments_muB": [0.6], "moment_of_the_cell_muB": 1.0, "highest_filled_and_lowest_empty_level_on_the_mesh_from_the_vacuum_eV": [-5.7, -4.54]}}, "free_atom's_unpaired_electrons": {"r²SCAN+rVV10": 1.0, "PBEsol": 1.0, "rev-vdW-DF2": 1.0, "HSE06+D3(BJ)": 1.0}, "bulk_metal_cohesive_energy_eV": {"r²SCAN+rVV10": 3.82, "PBEsol": 3.73, "rev-vdW-DF2": 3.37}, "clean_slab_in_r²SCAN+rVV10": {"band_edges_from_the_vacuum_on_a_2x2_mesh_through_Gamma_eV": [-5.91, -4.65]}, "other_runs": "Those of the lone adatom, the clean slab and the other references are in this pair's record of two atoms, and each smaller cluster's in its own.", "notes_on_the_results": {"doubts": ["With 4, 5 and 6 Au a learned potential gave a lower structure that came too near its periodic image, such as an endless chain, so a larger cell may hold a lower and longer shape."]}, "run_times": ["relaxations with a learned potential, and not DFT, 5 runs (134 atoms): 1 to 13 s each on one shared H100.", "search for a cluster's structures on the learned potential PET-MAD-S v1.6.0 (134 atoms): 696 s on 8 vCPUs (AMD EPYC).", "search for a cluster's structures on the learned potential PET-OMat-S v1.0.0 (134 atoms): 673 s on 8 vCPUs (AMD EPYC).", "r²SCAN+rVV10 points of a first look at a cluster, in the DFT code, 10 runs (134 atoms): 193 to 637 s each on 8 vCPUs (AMD EPYC, AMD EPYC 9755, Intel Xeon).", "r²SCAN+rVV10 points of a first look at a cluster (first steps chosen on PET-MAD-S v1.6.0, corrected to them), in the DFT code, 4 runs (134 atoms): 196 to 389 s each on 8 vCPUs (AMD EPYC, AMD EPYC 9755, Intel Xeon).", "r²SCAN+rVV10 points of a first look at a cluster (first steps chosen on PET-OMat-S v1.0.0, corrected to them), in the DFT code, 7 runs (134 atoms): 164 to 481 s each on 8 vCPUs (AMD EPYC, AMD EPYC 9755, Intel Xeon).", "r²SCAN+rVV10 points that relax a cluster, in the DFT code, 5 runs (134 atoms): 53 to 112 s each on 8 vCPUs (AMD EPYC, AMD EPYC 9755).", "r²SCAN+rVV10 points that relax a cluster (first steps chosen on PET-OMat-S v1.0.0, corrected to them), in the DFT code, 2 runs (134 atoms): 55 to 122 s each on 8 vCPUs (AMD EPYC 9755).", "r²SCAN+rVV10 points that relax a cluster (first steps chosen on PET-MAD-S v1.6.0, corrected to them), in the DFT code (134 atoms): 88 s on 8 vCPUs (AMD EPYC).", "r²SCAN+rVV10 points that relax a cluster, with the search for lower states, in the DFT code, 2 runs (134 atoms): 547 to 1,123 s each on 16 vCPUs (AMD EPYC, Intel Xeon).", "r²SCAN+rVV10 points that relax a cluster, with the search for lower states (first steps chosen on PET-OMat-S v1.0.0, corrected to them), in the DFT code (134 atoms): 864 s on 16 vCPUs (Intel Xeon).", "r²SCAN+rVV10 points that relax a cluster, with the search for lower states (first steps chosen on PET-MAD-S v1.6.0, corrected to them), in the DFT code (134 atoms): 792 s on 16 vCPUs (AMD EPYC 9755).", "PBEsol points that relax a cluster, with the search for lower states, in the DFT code (134 atoms): 210 s on 16 vCPUs (AMD EPYC).", "rev-vdW-DF2 points that relax a cluster, with the search for lower states, in the DFT code (134 atoms): 291 s on 16 vCPUs (Intel Xeon).", "HSE06+D3(BJ) single point of a cluster on its slab, with the search for lower states, in the DFT code, 2 runs (134 atoms): 2,989 to 11,907 s each on 32 vCPUs (Intel Xeon).", "r²SCAN+rVV10 single points of a cluster lifted off its slab, with the search for lower states, in the DFT code, 2 runs (6 atoms): 62 to 217 s each on 8 vCPUs (AMD EPYC, Intel Xeon).", "PBEsol points that relax a cluster, with the search for lower states (first steps chosen on PET-MAD-S v1.6.0, corrected to them), in the DFT code (134 atoms): 763 s on 16 vCPUs (Intel Xeon).", "rev-vdW-DF2 points that relax a cluster, with the search for lower states (first steps chosen on PET-MAD-S v1.6.0, corrected to them), in the DFT code (134 atoms): 242 s on 16 vCPUs (AMD EPYC)."]}